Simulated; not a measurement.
{"formula": "FrNa2PS4", "space_group": "I-42m", "property": "band gap", "method": {"name": "HSE06, without phonons or spin–orbit coupling, but for the values that name the coupling", "program": "dft", "known_error": "In our tests on 150 semiconductors to which it gave 1 to 4 eV, HSE06 missed the measured gap by 0.3 eV on average, and was up to about 1 eV too narrow in ionic ones."}, "notes": ["The change that spin–orbit coupling makes to the gap is from HSE06 made self-consistent with it.", "Coordinates of k are in the reciprocal axes of the conventional cell.", "The remaining notes are on the crystal's structure and ground state.", "Nearly all the compounds of Fr from which the hull is built are copies of like elements' compounds, so a missing competing phase is likelier than usual."], "structure": {"cell": {"a": 7.092, "c": 8.705}, "sites": [["Fr", "2a", 0, 0, 0], ["Na", "4d", 0, 0.5, 0.25], ["P", "2b", 0, 0, 0.5], ["S", "8i", 0.1691, 0.1691, 0.3673]], "relaxed_in": "r²SCAN+rVV10", "starting_structure": "a guess, made by putting other elements into another crystal's structure, with its cell estimated from like compounds, by learned potentials and a fit to DFT's volumes"}, "values": {"band_gap_eV": 3.74, "gap_type": "indirect", "valence_top_at": "zone-boundary point k = (0.5, 0.5, 0)", "conduction_bottom_at": "zone-boundary point k = (0, 0, 1)", "least_direct_gap_eV": 3.82, "least_direct_gap_at": "zone-boundary point k = (0, 0, 1)", "band_gap_with_spin_orbit_eV": 3.71, "least_direct_gap_with_spin_orbit_eV": 3.81}, "ground_state": {"method": "r²SCAN+rVV10", "program": "dft", "energy_above_hull_meV_per_atom": 35, "band_gap_eV": 2.93, "band_gap_with_spin_orbit_eV": 2.91, "magnetic_order": "none"}, "run_times": {"this_property": ["HSE06 single point with band energies (8 atoms, 75 k-points, bands at 4 k-points): 23 s on 16 vCPUs (Intel Xeon).", "HSE06 single point (8 atoms, 16 k-points): 9 s on 16 vCPUs (Intel Xeon).", "HSE06+SOC single point (8 atoms, 16 k-points): 85 s on 16 vCPUs (Intel Xeon).", "Together these used 31 vCPU-minutes."]}}